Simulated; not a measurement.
{"series": "Adsorption of oxidants on bare rutile GeO₂(110)", "what_changes": "the oxidant", "about": "These values are gathered from the members' own records, and the series may have further members that aren't given here. A pair of members is compared in the methods that have both. The methods disagree on it if two put it in opposite orders, each by more than any stated margin, and it's otherwise too close to tell if one is within that margin. Signs are counted likewise. A percentage is null where the mean size is within the margin. Agreement between methods doesn't show that they're right.", "quantities": [{"quantity": "adsorption energy, in eV", "methods_and_checks": ["Plane-wave PAW DFT, with one adsorbate in a periodic slab's cell. A learned potential proposed the poses, r²SCAN+rVV10 relaxed the best, and the other functionals took its lowest structure, which they relaxed again on metals and left as it was elsewhere, so another form may be lower in them. Each value is for the lowest structure found in which the adsorbate stays whole, counted from the clean slab and the free adsorbate, and is negative for binding. A member that reacted in every start, or in effect in its lowest structure, is missing. Reactions weren't searched for and no barrier was calculated, so a member with no remark on a lower product may be only metastable too. Members can also differ in their cell, as each one's coverage shows, and unlike surfaces in their slab's thickness and in how fully they're ended."], "members": [{"member": "H2O", "note": "0.9 per nm²; O bonded to the surface's Ge at 2.01 Å, hydrogen-bonded", "r²SCAN+rVV10": -1.44, "rev-vdW-DF2": -1.23, "RPBE-D3": -1.02, "HSE06-D3": -1.34, "ωB97M-V": -1.4}, {"member": "O2", "note": "0.9 per nm²; no bond to the surface; its class is unchecked against measurements", "r²SCAN+rVV10": -0.28, "rev-vdW-DF2": -0.2, "RPBE-D3": -0.13, "HSE06-D3": -0.19, "ωB97M-V": -0.28}, {"member": "O3", "note": "0.9 per nm²; O partly bonded to the surface's Ge at 2.32 Å", "r²SCAN+rVV10": -0.86, "rev-vdW-DF2": -0.67, "RPBE-D3": -0.43, "HSE06-D3": -0.43, "ωB97M-V": -0.56}], "agreement": {"margin": 0.05, "all methods": {"on_each_member's_sign": {"agree": 3, "disagree": 0}, "on_each_pair's_order": {"agree": 3, "disagree": 0}}, "rev-vdW-DF2 against r²SCAN+rVV10": {"on_each_member's_sign": {"agree": 3, "disagree": 0}, "on_each_pair's_order": {"agree": 3, "disagree": 0}, "mean_difference": 0.16, "mean_absolute_difference_as_percent_of_the_mean_size": 18.6, "mean_absolute_difference_in_changes_between_members_as_percent_of_their_mean_size": 11.2}, "RPBE-D3 against r²SCAN+rVV10": {"on_each_member's_sign": {"agree": 3, "disagree": 0}, "on_each_pair's_order": {"agree": 3, "disagree": 0}, "mean_difference": 0.333, "mean_absolute_difference_as_percent_of_the_mean_size": 38.8, "mean_absolute_difference_in_changes_between_members_as_percent_of_their_mean_size": 24.1}, "HSE06-D3 against r²SCAN+rVV10": {"on_each_member's_sign": {"agree": 3, "disagree": 0}, "on_each_pair's_order": {"agree": 3, "disagree": 0}, "mean_difference": 0.207, "mean_absolute_difference_as_percent_of_the_mean_size": 24.0, "mean_absolute_difference_in_changes_between_members_as_percent_of_their_mean_size": 29.3}, "ωB97M-V against r²SCAN+rVV10": {"on_each_member's_sign": {"agree": 3, "disagree": 0}, "on_each_pair's_order": {"agree": 3, "disagree": 0}, "mean_difference": 0.113, "mean_absolute_difference_as_percent_of_the_mean_size": 13.2, "mean_absolute_difference_in_changes_between_members_as_percent_of_their_mean_size": 25.9}}}]}